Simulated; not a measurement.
{"formula": "KYP2S7", "space_group": "P2_1/c", "property": "Bader charges", "method": {"name": "r²SCAN, with Bader's analysis of the density", "program": "our DFT code", "known_error": "In our tests on over 100 crystals, our DFT code's and VASP's mean charges of an element differed by 0.01 e in the median, and by about 0.3 e at most, in perchlorates, where our DFT code's match a calculation with all the electrons."}, "notes": ["Sites are numbered by element in the order of the structure's list, and are given only where an element's atoms differ by 0.05 e or more.", "A Bader charge is not an oxidation state: in a salt it's usually smaller, and in an alloy it also counts how the atoms share the space.", "Our own script averages the atoms' charges, and gives any maximum of the density on a bond between two like atoms of a non-metal or metalloid to those atoms.", "The remaining notes are on the crystal's structure and ground state.", "The gap in r²SCAN is typically 20 to 30% too narrow, by our tests."], "structure": {"cell": {"a": 9.625, "b": 12.375, "c": 9.006, "beta": 90.15}, "sites": [["K", "4e", 0.1082, 0.1908, 0.1298], ["Y", "4e", 0.3582, 0.6426, 0.6073], ["P", "4e", 0.2252, 0.6052, 0.9766], ["P", "4e", 0.3203, 0.0346, 0.8018], ["S", "4e", 0.1296, 0.7105, 0.1129], ["S", "4e", 0.1318, 0.5569, 0.7887], ["S", "4e", 0.171, 0.5298, 0.4305], ["S", "4e", 0.2553, 0.0494, 0.5771], ["S", "4e", 0.353, 0.192, 0.8538], ["S", "4e", 0.4083, 0.6763, 0.9213], ["S", "4e", 0.4951, 0.5557, 0.3212]], "relaxed_in": "r²SCAN", "starting_structure": "a guess, made by putting other elements into another crystal's structure, and relaxing or resizing it with learned potentials"}, "values": {"mean_charges_e": {"K": 0.86, "Y": 2.06, "P": 1.64, "S": -0.89}, "charges_of_unlike_sites_e": {"S1": -0.94, "S2": -0.93, "S3": -0.96, "S4": -0.61, "S5": -0.91, "S6": -0.93, "S7": -0.93}, "mean_basin_volumes_Å3": {"K": 22.7, "Y": 14.8, "P": 10.0, "S": 30.1}}, "ground_state": {"method": "r²SCAN", "program": "our DFT code", "energy_above_hull_meV_per_atom": 0, "magnetic_order": "none"}, "run_times": {"this_property": ["Our DFT code, r²SCAN single point with Bader charges (44 atoms, 36 k-points): 53 s on 16 vCPUs (Intel Xeon)."]}}